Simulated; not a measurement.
{"formula": "Mg6Ga2N", "space_group": "Fm-3m", "property": "plasma frequency and Fermi velocity", "method": {"name": "r²SCAN", "program": "The DFT code and BoltzTraP2 26.3.1", "known_error": "In our tests on 28 metals, its plasma frequencies missed the measured ones by 13% in the median and were mostly too high, most of all in the magnets Fe and FeSn, at 1.7 and 2.6 times the measured."}, "notes": ["BoltzTraP2 interpolated the bands from 752 irreducible k-points. The sums over the Fermi surface are at 300 K, without spin–orbit coupling. The plasma frequency is Drude's, unscreened. All electrons are taken to have one mean free path λ, which isn't calculated. Correlations that make electrons heavier are left out."], "values": {"plasma_frequency_eV": 5.29, "rms_fermi_velocity_1e5_m_per_s": 7.03, "resistivity_times_mean_free_path_1e-16_ohm_m2": 13.1}, "structure": {"cell": {"a": 8.575}, "sites": [["Mg", "24e", 0.2463, 0, 0], ["Ga", "8c", 0.25, 0.25, 0.25], ["N", "4a", 0, 0, 0]], "relaxed_in": "r²SCAN", "starting_structure": "a guess, made by putting other elements into a known structure and scaling its cell"}, "ground_state": {"method": "r²SCAN", "program": "dft", "energy_above_hull_meV_per_atom": 56, "magnetic_order": "none"}, "run_times": {"this_property": ["r²SCAN single point with band energies, 3 runs (9 atoms, 7×7×7 k-mesh): from 11 s (bands at 29 k-points) to 15 s (bands at 120 k-points) on 4 vCPUs (AMD EPYC), summing to 38 s.", "r²SCAN single point with band energies, 6 runs (9 atoms, 7×7×7 k-mesh): from 6 s (bands at 328 k-points) to 14 s (bands at 320 k-points) on 16 vCPUs (AMD EPYC), summing to 53 s.", "BoltzTraP2, band interpolation and Boltzmann transport, 5 runs (9 atoms, 4 bands): from 10 s (29 irreducible k-points) to 15 s (752 irreducible k-points) on 4 vCPUs (Intel Xeon), summing to 57 s.", "Together these used 20 vCPU-minutes."]}}